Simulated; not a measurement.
{"series": "Core-level shifts of the host's atoms around a guest on a site of C next to N on a site of C in diamond", "what_changes": "the guest and the charge, and with them at times the shape or the kind of site", "about": "These values are gathered from the members' own records, and the series may have further members that aren't given here. A pair of members is compared in the methods that have both. The methods disagree on it if two put it in opposite orders, each by more than any stated margin, and it's otherwise too close to tell if one is within that margin. Signs are counted likewise. A percentage is null where the mean size is within the margin. Agreement between methods doesn't show that they're right.", "quantities": [{"quantity": "the C 1s shift of the defect's own C, or else of the one whose bonds it changes most, or if our count of bonds finds none, of the one within 5.5 Å that has the largest initial-state shift, against its own site in the perfect crystal (or, if it's on none, the mean of the sites), in eV", "methods_and_checks": ["Each is a ΔSCF shift in VASP, with a whole core hole, on r²SCAN's structure in a cell of 216 sites, and is positive for a higher binding energy. A small v is a vacancy. This method missed its lab check: r²SCAN's shifts of hosts' atoms were a mean 56% off those measured for the same bonds at surfaces, at interfaces and in films, mostly too large at charged defects and too small at neutral ones, and its shifts of guests were 89% off. That of Si–H in silicon had the wrong sign, and no metal's line was checked. With one k-point, atoms that should be alike beside a deep defect in silicon can differ in their places and shifts, and the most shifted of them is the one given. This host has shown the same error."], "members": [{"member": "Al_C–N_C(-2)", "note": "The C is on or near a site of its own, 1.9 Å from the nearest part of the defect, and has 3 C at 1.51 to 1.52 Å and 1 Al at 1.87 Å.", "r²SCAN": -3.83, "HSE06": -3.92, "PBEsol": -3.74}, {"member": "Al_C–N_C(0)", "note": "The C is on or near a site of its own, 1.8 Å from the nearest part of the defect, and has 3 C at 1.50 to 1.51 Å and 1 Al at 1.76 Å. Another C's initial-state shift in r²SCAN is the other way, +1.41 eV against this one's -2.36.", "r²SCAN": -2.22, "HSE06": -2.28, "PBEsol": -2.13}, {"member": "As_C–N_C(0)", "note": "The C is on or near a site of its own, 2.2 Å from the nearest part of the defect, and has 3 C at 1.47 to 1.58 Å and 1 As at 2.26 Å.", "r²SCAN": -2.5, "HSE06": -2.59, "PBEsol": -2.36}, {"member": "B_C–N_C(0)", "note": "The C is on or near a site of its own, 1.6 Å from the nearest part of the defect, and has 3 C at 1.53 to 1.54 Å and 1 B at 1.57 Å. Another C's initial-state shift in r²SCAN is the other way, +1.28 eV against this one's -1.34.", "r²SCAN": -1.26, "HSE06": -1.28, "PBEsol": -1.21}, {"member": "Be_C–N_C(-1)", "note": "The C is on or near a site of its own, 1.6 Å from the nearest part of the defect, and has 3 C at 1.51 Å and 1 Be at 1.64 Å.", "r²SCAN": -3.35, "HSE06": -3.41, "PBEsol": -3.25}, {"member": "Ge_C–N_C(+1)", "note": "The C is on or near a site of its own, 1.5 Å from the nearest part of the defect, and has 1 N at 1.52 Å and 3 C at 1.52 to 1.56 Å.", "r²SCAN": 2.21, "HSE06": 2.28, "PBEsol": 2.16}, {"member": "Ge_C–N_C(-1)", "note": "The C is on or near a site of its own, 1.8 Å from the nearest part of the defect, and has 3 C at 1.51 to 1.52 Å and 1 Ge at 1.84 Å.", "r²SCAN": -2.07, "HSE06": -2.13, "PBEsol": -2.0}, {"member": "Mg_C–N_C(-1)", "note": "The C is on or near a site of its own, 1.8 Å from the nearest part of the defect, and has 3 C at 1.48 Å and 1 Mg at 1.83 Å.", "r²SCAN": -3.94, "HSE06": -4.06, "PBEsol": -3.82}, {"member": "N_C–N_C(0)", "note": "The C is on or near a site of its own, 1.4 Å from the nearest part of the defect, and has 1 N at 1.45 Å and 3 C at 1.52 to 1.55 Å.", "r²SCAN": 0.74, "HSE06": 0.74, "PBEsol": 0.71}], "agreement": {"margin": 0.1, "all methods": {"on_each_member's_sign": {"agree": 9, "disagree": 0}, "on_each_pair's_order": {"agree": 35, "disagree": 0, "too_close_to_tell": 1}}, "HSE06 against r²SCAN": {"on_each_member's_sign": {"agree": 9, "disagree": 0}, "on_each_pair's_order": {"agree": 36, "disagree": 0}, "mean_difference": -0.0478, "mean_absolute_difference_as_percent_of_the_mean_size": 2.6, "mean_absolute_difference_in_changes_between_members_as_percent_of_their_mean_size": 2.7}, "PBEsol against r²SCAN": {"on_each_member's_sign": {"agree": 9, "disagree": 0}, "on_each_pair's_order": {"agree": 35, "disagree": 0, "too_close_to_tell": 1}, "mean_difference": 0.0644, "mean_absolute_difference_as_percent_of_the_mean_size": 3.3, "mean_absolute_difference_in_changes_between_members_as_percent_of_their_mean_size": 3.1}}}]}